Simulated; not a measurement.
{"property": "how strain changes a point defect's energies", "host": "β-Ga2O3", "formula": "Ga2O3", "defect": "Be on a site of Ga paired with Sn on a site of Ga", "symbol": "Be_Ga–Sn_Ga", "method": "Plane-wave PAW DFT, in a supercell of 170 sites with one k-point away from Γ, Gaussian smearing of 0.01 eV and no symmetry, at 0 K and without vibrations, dispersion or spin–orbit coupling. Each charge starts from its own lowest site, structure and spin, which a search of many sites, rebonded shapes and random moves had found in r²SCAN and HSE06, without strain and with an older build. HSE06 relaxed the atoms to 0.005 eV/Å without strain, and to 0.01 at each strain of the series. DD-r²SCAN and r²SCAN each moved the atoms again, without strain. Each method has its own lattice and elastic constants, and its cutoff's middle is 510 eV in HSE06, 570 eV in DD-r²SCAN and 570 eV in r²SCAN. DD-r²SCAN is a dielectric-dependent global hybrid on r²SCAN, whose 26.5% of exact exchange is the inverse of r²SCAN's optical permittivity. G₀W₀ gives only the slope of the host's gap, on r²SCAN's orbitals and lattice and among 4×2×2 k-points, and warned that its gap or screening isn't converged. Each relaxed cell was searched for lower electronic states, with an open shell's net spin held. A strained one starts from the unstrained structure and magnetic order, so another form may come lower under strain. Dipoles come from the stress less the perfect supercell's, averaged over the defect's own symmetry. Charged formation energies have Kumagai and Oba's correction, with r²SCAN's static permittivity and its slope in the strain. Their dipoles take the band edge's own slope, in place of the program's estimated offset.", "known_error": "Against measurements, and as a share of their mean size, HSE06 missed the volumes of 12 dopants in Si, Ge, GaAs and diamond by 20% on average, the pressure shifts of 16 levels in Si, Ge, GaAs and InP by 19%, and the traceless dipoles of 6 defects in Si and diamond by 26%, with every clear sign right. Most of those levels' shifts are largely the band's own. No other host was checked, and so no oxide or nitride.", "definitions": "Strain and stress are positive in tension. The conventional cell's a lies along x and its b in the plane of x and y, and tensors are listed as xx, yy, zz, yz, xz and xy. The elastic dipole is minus the formation energy's slope in the strain, with the atoms' chemical potentials fixed. The relaxation volume is that energy's slope in the pressure, where 1 Å³ is 6.24 meV/GPa. It's the crystal's change of volume at a fixed number of sites. An atom's listed neighbours are only its nearest, and may leave out bonds that are over about a tenth longer. A charged defect's values depend on where its electrons go, and have the Fermi level tied to the valence band's top unless they name the conduction band. Where a strain splits either edge, dipoles and slopes take its mean, while the series takes the highest valence state and the lowest conduction one. Under biaxial strain the crystal is a film on the named plane with a free face, and under uniaxial stress a bar along the named direction with free sides, both by linear elasticity. The values hold only for the printed form and its copies under the host's symmetry. Any form on an unlike site or along an unlike bond wasn't strained, though it can lie close in energy and have slopes of the other sign.", "notes": ["All the methods share a supercell and k-point that needn't have the host's symmetry. Where an unpaired electron has nearly equal orbitals to choose from, that can pick one or turn the dipole."], "host_crystal": {"space_group": "C2/m", "a_b_c_Å": {"HSE06": [12.279, 3.042, 5.808], "DD-r²SCAN": [12.163, 3.017, 5.77], "r²SCAN": [12.256, 3.04, 5.809]}, "β_in_HSE06_degrees": 103.8, "volume_per_atom_Å3": {"HSE06": 10.53, "DD-r²SCAN": 10.28, "r²SCAN": 10.51}, "bulk_modulus_GPa": {"HSE06": 181, "DD-r²SCAN": 197, "r²SCAN": 181}, "elastic_constants_in_HSE06_GPa": {"C11": 246, "C12": 127, "C13": 135, "C15": -19, "C22": 357, "C23": 81, "C25": 14, "C33": 358, "C35": 8, "C44": 52, "C46": 18, "C55": 76, "C66": 99}, "band_gap_eV": {"HSE06": 4.19, "DD-r²SCAN": 5.74, "r²SCAN": 3.02}, "gap_under_pressure_meV_per_GPa": {"HSE06": 46.3, "DD-r²SCAN": 44.7, "r²SCAN": 45.0, "G₀W₀": 53.8}, "dipole_to_add_per_unit_charge_for_the_conduction_band_in_HSE06_eV": [8.4, 7.8, 9.0, 0.0, -0.6, 0.0]}, "states": [{"charge": 1, "net_spin_μB": 1, "structure_in_HSE06": {"point_group_within_0.04_Å": "m", "in_words": "One Be has 3 O at 1.59 to 1.67 Å, and lies 0.30 Å from a site of Ga, which in the perfect crystal has 4 neighbours at a mean 1.84 Å. One Sn has 6 O at 2.02 to 2.10 Å, and lies on a site of Ga, which in the perfect crystal has 6 neighbours at a mean 2.00 Å. The largest moments, in μB, are 0.86 on O.", "nearest_atoms_Å": ["Be 1.65 0.00 -0.17", "Sn -1.65 0.00 0.17", "O 2.46 -1.36 -0.15", "O 2.46 1.36 -0.15", "O 0.30 0.00 0.82", "O 1.15 0.00 -2.07", "O -1.36 -1.58 -1.05", "O -1.36 1.58 -1.05", "O -3.66 0.00 -0.19", "O -1.87 1.53 1.59", "O -1.87 -1.53 1.59"]}, "Bader_charges_and_volumes_in_HSE06": "Be +1.76 e and 1.5 Å³; Sn +2.61 e and 9.6 Å³; the perfect host's Ga +2.01 e and 7.7 Å³; the perfect host's O -1.34 e and 12.4 Å³", "elastic_dipole_eV": {"HSE06": [-1.6, -1.2, 2.4, 0.0, 1.3, 0.0], "DD-r²SCAN": [-1.3, -0.6, 3.0, 0.0, 1.6, 0.0], "r²SCAN": [-1.6, -1.1, 0.3, 0.0, 0.7, 0.0]}, "relaxation_volume_Å3": {"HSE06": -0.3, "DD-r²SCAN": 0.1, "r²SCAN": -0.8}, "relaxation_volume_with_the_Fermi_level_at_the_conduction_band_Å3": {"HSE06": 7.1, "DD-r²SCAN": 7.2, "r²SCAN": 6.4}, "slopes_of_the_formation_energy": {"meV_per_%_of_biaxial_strain": {"(0 0 1)": {"HSE06": 41, "DD-r²SCAN": 36, "r²SCAN": 28}}, "meV_per_%_of_strain_under_uniaxial_stress": {"[1 0 0]": {"HSE06": 16, "DD-r²SCAN": 16, "r²SCAN": 11}}}}, {"charge": 0, "net_spin_μB": 0, "structure_in_HSE06": {"point_group_within_0.1_Å": "m", "in_words": "One Be has 3 O at 1.62 to 1.65 Å, and lies 0.19 Å from a site of Ga, which in the perfect crystal has 4 neighbours at a mean 1.84 Å. One Sn has 6 O at 2.02 to 2.11 Å, and lies on a site of Ga, which in the perfect crystal has 6 neighbours at a mean 2.00 Å.", "nearest_atoms_Å": ["Be 1.67 0.00 -0.34", "Sn -1.67 0.00 0.34", "O 2.45 -1.37 0.00", "O 2.45 1.38 0.00", "O 1.10 0.00 -1.89", "O 0.24 0.00 1.01", "O -1.43 -1.60 -0.86", "O -1.43 1.60 -0.86", "O -3.70 0.00 0.00", "O -1.91 1.54 1.77", "O -1.91 -1.54 1.77"]}, "Bader_charges_and_volumes_in_HSE06": "Be +1.76 e and 1.5 Å³; Sn +2.60 e and 9.6 Å³", "elastic_dipole_eV": {"HSE06": [-0.7, -2.5, -1.6, 0.0, 0.1, 0.0], "DD-r²SCAN": [-0.9, -2.1, -1.9, 0.0, 0.4, 0.0], "r²SCAN": [-0.9, -1.8, -1.8, 0.0, 0.4, 0.0]}, "relaxation_volume_Å3": {"HSE06": -1.3, "DD-r²SCAN": -1.2, "r²SCAN": -1.2}, "slopes_of_the_formation_energy": {"meV_per_%_of_biaxial_strain": {"(0 0 1)": {"HSE06": 22, "DD-r²SCAN": 18, "r²SCAN": 15}}, "meV_per_%_of_strain_under_uniaxial_stress": {"[1 0 0]": {"HSE06": -6, "DD-r²SCAN": -4, "r²SCAN": -4}}}}], "levels": [{"transition": "(+1/0)", "above_the_valence_band_eV": {"HSE06": 0.83, "DD-r²SCAN": 1.63, "r²SCAN": 0.04}, "growth_of_its_distance_from_the_valence_band_meV_per_GPa": {"HSE06": -6, "DD-r²SCAN": -8, "r²SCAN": -3}, "growth_of_its_distance_from_the_conduction_band_meV_per_GPa": {"HSE06": 52, "DD-r²SCAN": 53, "r²SCAN": 48}}], "agreement_of_the_methods": "Each of the defect's volumes and slopes has 3 methods. Of the 8 that aren't close to zero, they differ on the sign of 1 (the volume of the charge +1), and their range is a median 31% of the largest size. They agree on the order of the charges' volumes.", "series_in_HSE06": {"hydrostatic_pressure": {"volume_change_%": [-1.5, 0.0, 1.5], "pressure_GPa": [2.8, 0.0, -2.63], "band_gap_eV": [4.316, 4.19, 4.065], "charge_+1": {"change_in_formation_energy_meV": [-7, 0, 2], "the_same_at_the_conduction_band_meV": [119, 0, -123], "mean_distance_from_Be_to_its_3_nearest_O_Å": [1.612, 1.616, 1.618], "mean_distance_from_Sn_to_its_6_nearest_O_Å": [2.047, 2.055, 2.062]}, "charge_0": {"change_in_formation_energy_meV": [-27, 0, 8], "mean_distance_from_Be_to_its_3_nearest_O_Å": [1.631, 1.628, 1.6], "mean_distance_from_Sn_to_its_6_nearest_O_Å": [2.049, 2.056, 2.062]}, "(+1/0)_above_the_valence_band_eV": [0.813, 0.833, 0.839]}, "biaxial_strain_on_(0 0 1)": {"strain_%": [-2.0, -1.0, 0.0, 1.0, 2.0], "stress_GPa": [-7.17, -3.62, 0.0, 3.62, 7.17], "volume_change_per_unit_strain": 1.39, "band_gap_eV": [4.386, 4.293, 4.19, 4.038, 3.861], "rise_of_the_valence_top_beyond_its_mean_slope_meV": [-2, -1, 0, 41, 98], "charge_+1": {"change_in_formation_energy_meV": [-89, -43, 0, 78, 164], "the_same_at_the_conduction_band_meV": [107, 60, 0, -74, -165], "mean_distance_from_Be_to_its_3_nearest_O_Å": [1.576, 1.598, 1.616, 1.634, 1.651], "mean_distance_from_Sn_to_its_6_nearest_O_Å": [2.041, 2.048, 2.055, 2.061, 2.069]}, "charge_0": {"change_in_formation_energy_meV": [-47, -23, 0, 20, 33], "mean_distance_from_Be_to_its_3_nearest_O_Å": [1.616, 1.623, 1.628, 1.633, 1.627], "mean_distance_from_Sn_to_its_6_nearest_O_Å": [2.042, 2.049, 2.056, 2.063, 2.069]}, "(+1/0)_above_the_valence_band_eV": [0.875, 0.852, 0.833, 0.775, 0.702]}, "uniaxial_stress_along_[1 0 0]": {"strain_%": [-1.0, 0.0, 1.0], "stress_GPa": [-1.6, 0.0, 1.59], "volume_change_per_unit_strain": 0.39, "band_gap_eV": [4.221, 4.19, 4.157], "charge_+1": {"change_in_formation_energy_meV": [-17, 0, 18], "the_same_at_the_conduction_band_meV": [14, 0, -15], "mean_distance_from_Be_to_its_3_nearest_O_Å": [1.612, 1.616, 1.622], "mean_distance_from_Sn_to_its_6_nearest_O_Å": [2.053, 2.055, 2.056]}, "charge_0": {"change_in_formation_energy_meV": [5, 0, -9], "mean_distance_from_Be_to_its_3_nearest_O_Å": [1.635, 1.628, 1.612], "mean_distance_from_Sn_to_its_6_nearest_O_Å": [2.055, 2.056, 2.057]}, "(+1/0)_above_the_valence_band_eV": [0.854, 0.833, 0.805]}}, "run_times": ["HSE06 relaxation and search for lower states of the perfect supercell, in the DFT code (170 atoms): 29 s on one H200.", "HSE06 relaxation and search for lower states, in the DFT code, 2 runs (170 atoms): 33 to 40 s each on one H100.", "HSE06 relaxations and searches for lower states under strain of the perfect supercell, in the DFT code, 2 runs (170 atoms): 53 to 57 s each on one H200.", "HSE06 relaxations and searches for lower states under strain of the perfect supercell, in the DFT code (170 atoms): 91 s on one H100.", "HSE06 relaxations and searches for lower states under strain, in the DFT code, 2 runs (170 atoms): 197 to 268 s each on one H100.", "DD-r²SCAN relaxation and search for lower states of the perfect supercell, in the DFT code (170 atoms): 42 s on one H200.", "DD-r²SCAN relaxation and search for lower states, in the DFT code, 2 runs (170 atoms): 45 to 53 s each on one H100.", "r²SCAN relaxation and search for lower states of the perfect supercell, in the DFT code (170 atoms): 139 s on 8 vCPUs (AMD EPYC).", "r²SCAN relaxation and search for lower states, in the DFT code, 2 runs (170 atoms): 206 to 571 s each on 8 vCPUs (AMD EPYC 9755)."]}